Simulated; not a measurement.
{"material": "P-4m2 AlInP₂(100) [zincblende (110)] on Fm-3m CaF₂(110)", "family": "junctions of semiconductors and insulators", "design": {"substrate": "CaF2", "film": "AlInP2", "fit": 1}, "method": "One abrupt interface between two stoichiometric slabs in vacuum, at 0 K, with the film strained to the substrate. Indices are on the axes of each space group's standard setting. Each crystal was relaxed beforehand in r²SCAN+rVV10 in VASP. The learned potential PET-MAD ranked its faces and endings, and with D3 chose the arrangement, and but for magnetic metals and some other magnets set the film's thinning and inner displacements and each slab's far face, which DFT holds as they are. r²SCAN+rVV10 in our DFT code (PAW, 480 eV, dipole correction) relaxed up to 6 Å on each side of the interface, and the same atoms of each slab alone, for up to three pairs of endings. The values are those of the pair with the highest work of separation less the cost of its two cuts, which is the potential's less what the bare slabs gain in DFT. Band edges are those of the unstrained bulk crystals in HSE06, plus any spin–orbit shift from r²SCAN in VASP, lined up by the atoms' potentials in each slab's middle, and followed to the interface along any field there.", "check_against_measurements": {"summary": "The valence offsets were compared with published measurements on 103 pairs, whatever face was measured, and the conduction offsets on 40, many of them derived from measured gaps. They were 0.91 and 0.93 eV off (root mean square). Half of the valence offsets were within 0.38 eV, but 19 missed by over 1 eV, and the worst by 3.9 eV. Sorted afterwards, those with a face that is said to be made neutral by a partly filled plane, or with a warning of a field, did no better than predicting no change, and those with a gap of over 6 eV were about 1.2 eV off. The work and the dipole are unchecked. About a fifth of the library was added after this comparison: most of its magnets, ordered alloys and semimetals, every crystal of over 24 atoms, and those with Pr, Nd or a noble gas.", "properties": {"valence offset": {"bar": "missed, with a mean error in a change of 0.92 eV, against a bar of 0.35 and 1.76 for predicting no change", "least_change_taken_as_resolved": "0.95 eV"}, "conduction offset": {"bar": "missed, with a mean error in a change of 0.70 eV, against a bar of 0.35 and 1.42 for predicting no change", "least_change_taken_as_resolved": "0.95 eV"}}}, "known_limit": "Our DFT code often warns that a k-mesh, which is shifted off Γ, lacks the crystal's symmetry. For 107 bulk crystals with that warning, the HSE06 gaps were within 0.1 eV of VASP's. Its effect on the slabs is untested.", "warnings": ["Under this face, AlInP₂'s ordered cell has planes with unlike shares of In and Al, where a random alloy's are alike. So its bare levels and the values belong to this ordering and ending, and needn't be the alloy's.", "AlInP₂ is a small ordered cell, which stands for a crystal whose mixed atoms are usually disordered. Its gap and band edges may differ from a random one's by a few tenths of an eV.", "Nothing tests how far the two crystals would react in time, or whether this interface could be grown. Other faces, endings or oxygen contents can give very different values."], "substrate": {"formula": "CaF2", "space_group": "Fm-3m", "lattice_lengths_A": [5.427, 5.427, 5.427], "face": "(110)", "cells_in_the_ending": 1, "outer_planes_before_relaxing": "CaF₂, CaF₂ at 1.9 Å", "on_the_relaxed_bare_face": "each element's outermost atom lies at a depth of 0.0 Å for F and 0.2 Å for Ca", "hse06_gap_eV": 9.49, "r2scan_rvv10_gap_without_spin_orbit_coupling_eV": 7.94, "spin_orbit_coupling_included": false, "bare_ionisation_energy_eV": 8.78, "bare_electron_affinity_eV": -0.71}, "film": {"formula": "AlInP2", "space_group": "P-4m2", "lattice_lengths_A": [4.0, 4.0, 5.688], "face": "(100)", "cells_in_the_ending": 1, "outer_planes_before_relaxing": "AlP, InP at 2.0 Å", "on_the_relaxed_bare_face": "each element's outermost atom lies at a depth of 0.0 Å for P, 0.7 Å for Al and 2.2 Å for In", "note": "The lattice lengths are the unstrained crystal's, and the bare levels the strained film's.", "hse06_gap_eV": 2.19, "r2scan_rvv10_gap_without_spin_orbit_coupling_eV": 1.84, "spin_orbit_coupling_included": true, "bare_ionisation_energy_eV": 5.79, "bare_electron_affinity_eV": 3.61}, "fit": "1 cell of AlInP₂(100) on 1 of CaF₂(110), with [010] along [1-10], in 20.8 Å² and 50 atoms; the film is strained by −4.1% and −4.6% in the plane and +3.4% along its normal", "values": {"valence_offset_eV": 6.22, "conduction_offset_eV": -1.08, "work_of_separation_J_per_m2": 1.19, "shortest_distance_across_A": 1.81, "interface_dipole_eV": 3.24, "alignment": "straddling (type I), with the lower conduction edge in AlInP₂ and the higher valence edge in AlInP₂"}, "standard_errors": {}, "definitions": {"valence_offset_eV": "The film's valence edge less the substrate's.", "conduction_offset_eV": "The film's conduction edge less the substrate's.", "work_of_separation_J_per_m2": "The energy to part the interface into two relaxed slabs, with the film still strained.", "shortest_distance_across_A": "The shortest distance between an atom of the substrate and one of the film.", "interface_dipole_eV": "How far joining raises the film's levels against the substrate's, from where a common vacuum level puts them."}, "search": ["the learned potential PET-MAD, with D3's dispersion, relaxed 32 placings of 2 pairs of endings, and has a work of separation of 1.44 J/m² for this one", "CaF₂ ends, before relaxing and in one cell of its face, in CaF₂, CaF₂ at 1.9 Å", "AlInP₂ ends, before relaxing and in one cell of its face, in AlP, InP at 2.0 Å", "AlInP₂'s indices are on its ordered cell's axes, and its (100) is the (110) face of its parent zincblende"], "other_endings": ["in the same DFT with AlInP₂ ending in InP, AlP at 2.0 Å, which ranks 0.39 J/m² behind: valence offset +5.43 eV, conduction offset −1.87 eV, dipole +2.25 eV and work of separation 0.79 J/m², with a bare ionisation energy of 5.60 eV for AlInP₂ and In–F nearest across (its joined cell's furthest atom, of F, moved 0.52 Å)"], "bonding": "shortest distance across 1.81 Å (Al–F, the film's atom first); contacts within 1.17 times their covalent radii and 0.7 Å of both atoms' shortest: Al–F 4.8 per nm² at 1.81 Å, P–Ca 4.8 per nm² at 2.85 Å", "structure": {"cell_A": [[3.837, 0.0, 0.0], [0.0, 5.427, 0.0], [0.0, 0.0, 51.84]], "symbols": "Ca F F Ca F F Ca F F Ca F F Ca F F Ca F F Ca F F Ca F F Ca F F Ca F F In P Al P In P Al P In P Al P In P Al P In P Al P", "substrate_atoms": 30, "positions_from_the_learned_potential_A": [[1.92, 2.71, 6.83], [0.0, 4.0, 6.65], [0.0, 1.43, 6.64], [0.0, 5.43, 8.5], [1.92, 1.35, 8.6], [1.92, 4.08, 8.6], [1.92, 2.71, 10.52], [0.0, 4.07, 10.49], [0.0, 1.35, 10.49], [0.0, 0.0, 12.42], [1.92, 1.36, 12.42], [1.92, 4.07, 12.42], [1.92, 2.71, 14.33], [0.0, 4.07, 14.33], [0.0, 1.36, 14.33], [0.0, 0.0, 16.25], [1.92, 1.36, 16.25], [1.92, 4.07, 16.25], [1.92, 2.71, 18.17], [0.0, 4.07, 18.17], [0.0, 1.36, 18.17], [0.0, 5.42, 20.04], [1.92, 1.36, 20.22], [1.92, 4.08, 20.07], [1.92, 2.82, 21.98], [0.0, 4.13, 21.94], [3.84, 1.46, 22.44], [0.0, 5.26, 24.08], [1.92, 1.01, 25.13], [1.92, 4.2, 23.71], [3.83, 5.07, 44.61], [1.92, 1.04, 45.2], [1.92, 1.97, 43.01], [0.0, 3.27, 42.93], [3.84, 4.68, 40.85], [1.92, 0.83, 40.9], [1.92, 1.95, 38.82], [3.84, 3.25, 38.82], [3.83, 4.66, 36.75], [1.92, 0.8, 36.75], [1.92, 1.95, 34.68], [3.84, 3.25, 34.68], [3.83, 4.66, 32.62], [1.92, 0.8, 32.61], [1.92, 1.96, 30.55], [3.84, 3.27, 30.55], [3.83, 4.64, 28.43], [1.92, 0.79, 28.52], [1.92, 2.11, 26.56], [3.84, 3.36, 26.29]], "relaxed_positions_A": [[1.92, 2.71, 6.83], [0.0, 4.0, 6.65], [0.0, 1.43, 6.64], [0.0, 5.43, 8.5], [1.92, 1.35, 8.6], [1.92, 4.08, 8.6], [1.92, 2.71, 10.52], [0.0, 4.07, 10.49], [0.0, 1.35, 10.49], [0.0, 0.0, 12.42], [1.92, 1.36, 12.42], [1.92, 4.07, 12.42], [1.92, 2.71, 14.33], [0.0, 4.07, 14.33], [0.0, 1.36, 14.33], [0.0, 0.0, 16.25], [1.92, 1.36, 16.25], [1.92, 4.07, 16.25], [1.92, 2.71, 18.17], [0.0, 4.07, 18.17], [0.0, 1.36, 18.17], [-0.0, 5.42, 20.1], [1.92, 1.37, 20.14], [1.92, 4.1, 20.03], [1.92, 2.77, 21.97], [-0.0, 3.98, 21.84], [3.84, 1.33, 22.27], [-0.0, 5.28, 24.07], [1.92, 1.01, 25.02], [1.92, 4.34, 23.51], [3.83, 5.05, 44.53], [1.92, 1.01, 45.12], [1.92, 1.94, 42.94], [0.0, 3.25, 42.85], [3.84, 4.66, 40.77], [1.92, 0.8, 40.83], [1.92, 1.92, 38.74], [3.84, 3.22, 38.74], [3.84, 4.63, 36.67], [1.92, 0.78, 36.67], [1.92, 1.92, 34.61], [3.84, 3.22, 34.61], [3.84, 4.63, 32.54], [1.92, 0.78, 32.54], [1.92, 1.93, 30.48], [3.84, 3.24, 30.45], [3.84, 4.61, 28.33], [1.92, 0.77, 28.42], [1.92, 2.08, 26.48], [3.84, 3.33, 26.15]], "largest_force_eV_per_A": 0.035}, "run_times": ["structure search with the learned potential PET-MAD and D3 (50 atoms): 178 s on 16 vCPUs (AMD EPYC).", "r²SCAN+rVV10 potentials and edges of a bulk crystal in our DFT code, 2 runs (3 to 4 atoms): 5 to 9 s each on 16 vCPUs (AMD EPYC, Intel Xeon).", "HSE06 band edges of a bulk crystal in our DFT code, 2 runs (3 to 4 atoms): 5 to 7 s each on 16 vCPUs (AMD EPYC, Intel Xeon).", "r²SCAN+rVV10 relaxation of a slab in our DFT code (50 atoms): 342 s on 16 vCPUs (Intel Xeon).", "r²SCAN+rVV10 single point of a slab in our DFT code, 5 runs (20 to 50 atoms): 14 to 91 s each on 16 vCPUs (Intel Xeon).", "r²SCAN+rVV10 relaxation of a slab in our DFT code, 4 runs (20 to 50 atoms): 32 to 146 s each on 16 vCPUs (AMD EPYC, Intel Xeon)."]}